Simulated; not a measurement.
{"formula": "Y2(SeO4)3", "space_group": "R-3c", "property": "elastic stiffness", "method": {"name": "r²SCAN, from the stresses under small strains with the atoms relaxed, at 0 K", "program": "dft", "known_error": "In our tests of r²SCAN on semiconductors and insulators without moments, the bulk modulus was typically 6% from the measured one (167 crystals), and the shear modulus 4%, mostly too high (57)."}, "notes": ["The remaining notes are on the crystal's structure and ground state.", "The gap in r²SCAN is typically 20 to 30% too narrow, by our tests."], "caution": "Some of these results are doubtful; see the notes after them.", "values": {"bulk_modulus_GPa": null, "shear_modulus_GPa": null, "young_modulus_GPa": null, "poisson_ratio": null, "elastically_stable": null, "elastic_constants_GPa": null, "density_g_per_cm3": 3.06}, "structure": {"cell": {"a": 9.534, "c": 25.081}, "sites": [["Y", "12c", 0, 0, 0.1453], ["Se", "18e", 0.2834, 0, 0.25], ["O", "36f", 0.0415, 0.2068, 0.1981], ["O", "36f", 0.0302, 0.2062, 0.9046]], "relaxed_in": "r²SCAN", "starting_structure": "a guess, made by putting other elements into another crystal's structure, and relaxing or resizing it with learned potentials"}, "ground_state": {"method": "r²SCAN", "program": "dft", "energy_above_hull_meV_per_atom": 0, "magnetic_order": "none"}, "notes_on_the_results": {"notes": ["A strain of about 1% moves atoms by up to 0.23 Å, too far for the stresses to be taken as linear in it, so there are no reliable elastic constants. The crystal is very soft along that motion, or unstable. Atoms of the site O1, counting that element's sites in the structure's order, move furthest, one of them roughly along [1−11], under the strain ε₁ = −0.2%, ε₂ = −0.8%, ε₆ = −0.9% (x along a and y in the plane of a and b).", "A linear fit to the stresses all the same gives, in GPa, C₁₁ = 71.3, C₁₂ = 33.6, C₁₃ = 32.7, C₃₃ = 31.4, C₄₄ = 24.1, C₁₄ = −6.1 (atoms relaxed under strains of about 1%, x along a and y in the plane of a and b). Hill's mean of those gives a bulk modulus of 36.3 GPa and a shear modulus of 15.2 GPa. These numbers may be far off, and don't count as results."]}, "run_times": {"this_property": ["r²SCAN relaxation in a fixed cell for the elastic constants, 4 runs (34 atoms, 3×3×3 k-mesh): from 28 s (9 steps) to 42 s (8 steps) on 16 vCPUs (AMD EPYC), summing to 2.2 min."]}}